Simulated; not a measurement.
{"property": "the binding of an adsorbed atom to a step, and its effect on the step's energy", "crystal": "fcc Al", "terrace": "(111)", "step": "the B step (close-packed, with a triangular microfacet)", "guest": "H", "series": ["Adsorbed atoms at the B step (close-packed, with a triangular microfacet) on Al(111), by the guest", "H adsorbed at steps, by the surface and its step"], "method": "Plane-wave PAW DFT in VASP 6.6.1, in r²SCAN+rVV10, PBEsol and RPBE, with the datasets H and Al (made for PBE), a cutoff of 400 eV and 0.3 eV of first-order Methfessel–Paxton smearing, from which the energies are extrapolated to none. In rVV10, b is 11.95. PBEsol relaxed the atoms, keeping their symmetry, until no force passed 0.017 eV/Å, with rough real-space projectors and 8 k-points in the whole zone. Each method's energy is a single point on that structure, stretched to the method's own bulk lattice, on 48 k-points in PBEsol and as dense a mesh in the others. The runs have no spin. There is no spin–orbit, zero-point or thermal term. No reconstruction was tried, though some real faces and edges have one. The slab is a (332) vicinal face of 81 atoms, about 5 layers thick with its lowest 39 atoms held, whose terraces are 13.1 Å wide. It has one guest in each 8.5 Å along the steps. The k-mesh is about 1.7 times as dense each way as our usual one. All sites share that cell and k-mesh, and the single points have a dipole correction. RPBE's lattice gives it another mesh, of 42 points, so part of its difference from PBEsol may come from that.", "definitions": "The guest was relaxed from 4 hollow, bridge and top sites in the terrace's middle, and from 7 at the step: the hollows beside its edge or its foot, which is the lower terrace's first bare row, and the edge's bridges and tops. Starts that ended alike are listed once, and one that slid to a repeat of a terrace's site nearer to a step is left out, though it can lie lower. Up to three sites at each place, within 0.15 eV of its lowest, then had each method's single point. No vibrations were calculated, so some sites may be saddles. Sites under the surface, at kinks or in place of a host's atom weren't tried, and may lie lower. The binding is the lowest energy in the terrace's middle less the lowest at the step, so a positive one means that the guest gathers at steps. The ratio of occupancies is the Boltzmann factor of that alone, for dilute guests in equilibrium. The change in the step's energy is for moving one guest from the terraces to each 8.5 Å of step. Distances are PBEsol's, with the edge and the terrace's plane taken at the unrelaxed sites, and neighbours' coordinates are along the step, across it towards the lower terrace, and up from the terrace. A change in the work function is from the clean slab's, is converged only to about 0.04 eV, and is left out where a run's density hadn't settled enough for that.", "known_errors": "This method missed our check against 30 observations of whether a guest gathers at steps, which asked it to beat always guessing steps. The sign of r²SCAN+rVV10's binding was right in 27 of the 29 that it was run on, and PBEsol's and RPBE's in 28 of 30, exactly as many as by that guess. Every wrong sign was that of a binding within about 0.06 eV of zero, and r²SCAN+rVV10's for Fe in Pt compared unlike magnetic states. The test is weak: only two of the observed guests stay on terraces, several were seen as rows and not as single atoms, and it doesn't test the binding's size. Those counts are for our usual k-mesh. On a denser one, r²SCAN+rVV10's binding of S on Cu(100) goes from just under zero to 0.02 eV, which makes that sign wrong too. The cell's size is the largest numerical error that we found. In PBEsol tests of guests on Cu, Mo and Ru, terraces about 1.5 times as wide moved the binding by 0.01 to 0.12 eV, which is 5 to 40% of those over 0.1 eV. From five to seven layers, that of Cu in Mo ranged from 0.30 to 0.35 eV. From five to eight, that of In in Cu fell from 0.13 to 0.09 eV, though on a denser k-mesh only from 0.11 to 0.10. Denser meshes moved four guests' bindings by at most 0.02 eV (17%), but that of S on a thinner slab of Cu(100) from 0.03 to 0.06 eV. For 40 guests on Cu and Ag that we chose for their sensitivity to the mesh, one 1.4 times as dense each way as our usual one moved the bindings by a median of 0.03 eV and by at most 0.05 eV, and those over 0.1 eV by 4 to 30%. On Al, a mesh 1.7 times as dense each way as our usual one moved them by up to 0.05 eV, which took that of Ag from 0.25 to 0.20 eV (20%). Relaxing in each method moved those of In and O on Cu, which have no spin, by under 0.01 eV (5%). In r²SCAN+rVV10 it lowered that of Mo in Cu, whose moment differs between methods, by 0.03 eV (19%). Randomly moved starts found no lower site in four cases.", "binding_to_the_step_eV": {"r²SCAN+rVV10": 0.25, "PBEsol": 0.16, "RPBE": 0.33}, "agreement": "The methods agree on its sign, and their range is 70% of their mean.", "lowest_at_the_step": {"r²SCAN+rVV10": "site 4", "PBEsol": "site 4", "RPBE": "site 4"}, "check_of_the_k_mesh": "On the relaxations' mesh, which is about 2.6 times as coarse each way, PBEsol's binding changes by +42 meV (27%), and its energies relative to the terrace by up to 55 meV.", "log10_of_the_ratio_of_the_best_step_site's_occupancy_to_the_best_terrace_site's": {"25 °C": {"r²SCAN+rVV10": 4.2, "PBEsol": 2.6, "RPBE": 5.5}, "200 °C": {"r²SCAN+rVV10": 2.6, "PBEsol": 1.7, "RPBE": 3.5}, "400 °C": {"r²SCAN+rVV10": 1.9, "PBEsol": 1.2, "RPBE": 2.4}}, "change_in_the_step's_energy_at_this_coverage_meV_per_ang": {"r²SCAN+rVV10": -29, "PBEsol": -18, "RPBE": -38}, "clean_step_energy_from_thicker_slabs_meV_per_ang": {"r²SCAN+rVV10": 96, "PBEsol": 90, "RPBE": 73}, "sites": [{"site": 1, "place": "on the terrace, in an fcc hollow", "nearest_atoms": "3 Al of the terrace at 1.92 to 1.93 Å", "above_the_terrace's_plane_ang": 0.95, "energy_relative_to_the_lowest_on_the_terrace_eV": {"r²SCAN+rVV10": 0.0, "PBEsol": 0.0, "RPBE": 0.0}, "change_in_the_work_function_eV": {"PBEsol": -0.01}, "neighbours_from_the_guest_ang": ["Al 1.47 0.82 -0.93", "Al -1.47 0.82 -0.93", "Al 0.00 -1.70 -0.93"]}, {"site": 2, "place": "on the terrace, in an hcp hollow", "nearest_atoms": "3 Al of the terrace at 1.91 to 1.98 Å", "above_the_terrace's_plane_ang": 1.12, "energy_relative_to_the_lowest_on_the_terrace_eV": {"r²SCAN+rVV10": 0.2, "PBEsol": 0.16, "RPBE": 0.15}}, {"site": 3, "place": "on the terrace", "nearest_atoms": "1 Al of the terrace at 1.63 Å", "above_the_terrace's_plane_ang": 1.93, "energy_above_this_place's_lowest_in_the_relaxations_eV": {"PBEsol": 0.15}}, {"site": 4, "place": "at the step", "nearest_atoms": "1 Al of the edge at 1.61 Å", "beyond_the_edge_ang": 0.77, "above_the_edge_ang": 1.39, "energy_relative_to_the_lowest_on_the_terrace_eV": {"r²SCAN+rVV10": -0.25, "PBEsol": -0.16, "RPBE": -0.33}, "neighbours_from_the_guest_ang": ["Al 0.00 -0.89 -1.34"]}, {"site": 5, "place": "at the step", "nearest_atoms": "2 Al of the edge at 1.83 Å", "beyond_the_edge_ang": 0.51, "above_the_edge_ang": 0.9, "energy_relative_to_the_lowest_on_the_terrace_eV": {"r²SCAN+rVV10": -0.07, "PBEsol": -0.04, "RPBE": -0.1}}, {"site": 6, "place": "at the step, in an fcc hollow", "nearest_atoms": "2 Al of the terrace at 1.89 Å and 1 Al of the foot at 1.97 Å", "beyond_the_edge_ang": 2.58, "above_the_edge_ang": -1.38, "energy_above_this_place's_lowest_in_the_relaxations_eV": {"PBEsol": 0.17}}, {"site": 7, "place": "at the step", "nearest_atoms": "1 Al of the terrace at 1.87 Å and 1 Al of the edge at 2.15 Å", "beyond_the_edge_ang": 1.89, "above_the_edge_ang": -0.92, "energy_above_this_place's_lowest_in_the_relaxations_eV": {"PBEsol": 0.29}}, {"site": 8, "place": "at the step, in an hcp hollow", "nearest_atoms": "1 Al of the edge at 1.93 Å and 2 Al of the terrace at 1.95 Å", "beyond_the_edge_ang": -1.74, "above_the_edge_ang": 1.07, "energy_above_this_place's_lowest_in_the_relaxations_eV": {"PBEsol": 0.3}}, {"site": 9, "place": "at the step, in an fcc hollow", "nearest_atoms": "1 Al of the terrace at 1.91 Å and 2 Al of the edge at 1.95 Å", "beyond_the_edge_ang": -0.92, "above_the_edge_ang": 0.93, "energy_above_this_place's_lowest_in_the_relaxations_eV": {"PBEsol": 0.32}}], "clean_slab_in_PBEsol": {"work_function_eV": 4.13, "atom_of_the_terrace": {"neighbours_within_3.4_ang": 9}, "atom_of_the_foot": {"neighbours_within_3.4_ang": 11}, "atom_of_the_edge": {"neighbours_within_3.4_ang": 7}}, "bulk_lattices_ang": {"r²SCAN+rVV10": {"a": 3.982}, "PBEsol": {"a": 4.017}, "RPBE": {"a": 4.06}}, "run_times": ["r²SCAN+rVV10 fit of a bulk lattice, in VASP (1 atoms): 104 s on 16 vCPUs (AMD EPYC).", "PBEsol fit of a bulk lattice, in VASP (1 atoms): 15 s on 16 vCPUs (AMD EPYC).", "RPBE fit of a bulk lattice, in VASP (1 atoms): 18 s on 16 vCPUs (AMD EPYC).", "PBEsol relaxation of a slab, in VASP (27 atoms): 126 s on 16 vCPUs (AMD EPYC).", "PBEsol relaxation of a slab, in VASP, 11 runs (82 atoms): 126 to 840 s each on 32 vCPUs (AMD EPYC, Intel Xeon).", "PBEsol relaxation of a slab, in VASP, which ended unfinished, 8 runs (82 atoms): 352 to 702 s each on 32 vCPUs (AMD EPYC).", "PBEsol single point of a slab, in VASP, 6 runs (81 to 82 atoms): 348 to 940 s each on 32 vCPUs (AMD EPYC, Intel Xeon).", "r²SCAN+rVV10 single point of a slab, in VASP, 4 runs (82 atoms): 805 to 1,162 s each on 32 vCPUs (AMD EPYC, Intel Xeon).", "RPBE single point of a slab, in VASP, 4 runs (82 atoms): 738 to 1,308 s each on 32 vCPUs (AMD EPYC, Intel Xeon)."]}